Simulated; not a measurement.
{"formula": "YAs3S6", "space_group": "P2_1/m", "property": "effective masses", "method": {"name": "r²SCAN+rVV10 without spin–orbit coupling or phonons, as the bare bands' conductivity masses, averaged over each edge's carriers at 300 K", "program": "The DFT code and BoltzTraP2 26.3.1", "known_error": "In our tests against HSE06 with spin–orbit coupling, r²SCAN's mean masses were 8% off for the electrons of 12 semiconductors and 13% off for the holes of nine, which were mostly too light."}, "notes": ["A carrier's mass is the harmonic mean over directions.", "The distance to the next band is the least at one k-point, among the states within 0.1 eV of the edge.", "Coordinates of k are in the reciprocal axes of the conventional cell."], "caution": "The crystal's structure or ground state is in some doubt; see the notes after the results.", "values": {"electron_mass_mₑ": 0.46, "electron_masses_by_direction_mₑ": {"along b": 0.18, "at 17° from the normal to the ab plane": 1.4, "at 17° from a": 5.8}, "electron_density_of_states_mass_mₑ": 1.3, "effective_density_of_conduction_states_at_300_K_per_cm3": 3.7e+19, "conduction_bottom_at": "near k = (0.29, 0, 0.18)", "distance_to_the_next_conduction_band_eV": 0.02, "hole_mass_mₑ": 1.7, "hole_masses_by_direction_mₑ": {"along b": 1.1, "along [101]": 1.4, "along [10−1]": 5.8}, "hole_density_of_states_mass_mₑ": 2.7, "effective_density_of_valence_states_at_300_K_per_cm3": 1.1e+20, "valence_top_at": "near k = (0.29, 0, 0.18)", "distance_to_the_next_valence_band_eV": 0.27}, "structure": {"cell": {"a": 11.205, "b": 3.626, "c": 11.377, "beta": 104.48}, "sites": [["Y", "2e", 0.1861, 0.25, 0.0307], ["As", "2e", 0.3332, 0.25, 0.4391], ["As", "2e", 0.6077, 0.25, 0.1491], ["As", "2e", 0.9508, 0.25, 0.7087], ["S", "2e", 0.1268, 0.25, 0.4452], ["S", "2e", 0.2525, 0.25, 0.7938], ["S", "2e", 0.6105, 0.25, 0.425], ["S", "2e", 0.619, 0.25, 0.9531], ["S", "2e", 0.7759, 0.25, 0.7728], ["S", "2e", 0.9683, 0.25, 0.1145]], "relaxed_in": "r²SCAN+rVV10", "starting_structure": "a guess, made by putting other elements into a known structure and scaling its cell"}, "ground_state": {"method": "r²SCAN+rVV10", "program": "dft", "energy_above_hull_meV_per_atom": 43, "magnetic_order": "none"}, "notes_on_the_results": {"notes": ["The remaining notes are on the crystal's structure and ground state.", "At its size, the gap in r²SCAN+rVV10 is typically 20 to 40% too narrow, by our tests, and can be under half the real one."]}, "run_times": {"this_property": ["r²SCAN+rVV10 single point with band energies, 7 runs (20 atoms, 56 k-points): from 8 s (bands at 2 k-points) to 44 s (bands at 320 k-points) on 16 vCPUs (AMD EPYC), summing to 3.0 min.", "BoltzTraP2, band interpolation and Boltzmann transport (20 atoms, 5 bands, 633 irreducible k-points): 21 s on 4 vCPUs (AMD EPYC).", "Together these used 49 vCPU-minutes."]}}